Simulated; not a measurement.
{"material": "Pbca HfO₂(011) on I-42d CuAlS₂(101)", "family": "junctions of semiconductors and insulators", "design": {"substrate": "CuAlS2", "film": "HfO2 Pbca", "fit": 1}, "method": "One abrupt interface between two stoichiometric slabs in vacuum, at 0 K, with the film strained to the substrate. Indices are on the axes of each space group's standard setting. Each crystal was relaxed beforehand in r²SCAN+rVV10 in VASP. The learned potential PET-MAD ranked its faces and endings, and with D3 chose the arrangement, and but for magnetic metals and some other magnets set the film's thinning and inner displacements and each slab's far face, which DFT holds as they are. r²SCAN+rVV10 in our DFT code (PAW, 480 eV, dipole correction) relaxed up to 6 Å on each side of the interface, and the same atoms of each slab alone, for up to three pairs of endings. The values are those of the pair with the highest work of separation less the cost of its two cuts, which is the potential's less what the bare slabs gain in DFT. Band edges are those of the unstrained bulk crystals in HSE06, plus any spin–orbit shift from r²SCAN in VASP, lined up by the atoms' potentials in each slab's middle, and followed to the interface along any field there.", "check_against_measurements": {"summary": "The valence offsets were compared with published measurements on 103 pairs, whatever face was measured, and the conduction offsets on 40, many of them derived from measured gaps. They were 0.91 and 0.93 eV off (root mean square). Half of the valence offsets were within 0.38 eV, but 19 missed by over 1 eV, and the worst by 3.9 eV. Sorted afterwards, those with a face that is said to be made neutral by a partly filled plane, or with a warning of a field, did no better than predicting no change, and those with a gap of over 6 eV were about 1.2 eV off. The work and the dipole are unchecked. About a fifth of the library was added after this comparison: most of its magnets, ordered alloys and semimetals, every crystal of over 24 atoms, and those with Pr, Nd or a noble gas.", "properties": {"valence offset": {"bar": "missed, with a mean error in a change of 0.92 eV, against a bar of 0.35 and 1.76 for predicting no change", "least_change_taken_as_resolved": "0.95 eV"}, "conduction offset": {"bar": "missed, with a mean error in a change of 0.70 eV, against a bar of 0.35 and 1.42 for predicting no change", "least_change_taken_as_resolved": "0.95 eV"}}}, "known_limit": "Our DFT code often warns that a k-mesh, which is shifted off Γ, lacks the crystal's symmetry. For 107 bulk crystals with that warning, the HSE06 gaps were within 0.1 eV of VASP's. Its effect on the slabs is untested.", "warnings": ["Nothing tests how far the two crystals would react in time, or whether this interface could be grown. Other faces, endings or oxygen contents can give very different values."], "substrate": {"formula": "CuAlS2", "space_group": "I-42d", "lattice_lengths_A": [5.277, 5.277, 10.446], "face": "(101)", "cells_in_the_ending": 1, "outer_planes_before_relaxing": "S, Al at 0.6 Å, S at 1.1 Å, Al at 1.7 Å", "on_the_relaxed_bare_face": "each element's outermost atom lies at a depth of 0.0 Å for S, 1.2 Å for Al and 2.8 Å for Cu", "hse06_gap_eV": 3.14, "r2scan_rvv10_gap_without_spin_orbit_coupling_eV": 2.24, "spin_orbit_coupling_included": true, "bare_ionisation_energy_eV": 6.51, "bare_electron_affinity_eV": 3.37}, "film": {"formula": "HfO2", "space_group": "Pbca", "lattice_lengths_A": [5.037, 9.968, 5.214], "face": "(011)", "cells_in_the_ending": 1, "outer_planes_before_relaxing": "HfO, HfO₂ at 0.4 Å, O₃ at 0.8 Å, HfO at 1.2 Å", "on_the_relaxed_bare_face": "each element's outermost atom lies at a depth of 0.0 Å for O and 0.6 Å for Hf", "note": "The lattice lengths are the unstrained crystal's, and the bare levels the strained film's.", "hse06_gap_eV": 6.01, "r2scan_rvv10_gap_without_spin_orbit_coupling_eV": 4.88, "spin_orbit_coupling_included": true, "bare_ionisation_energy_eV": 7.76, "bare_electron_affinity_eV": 1.75}, "fit": "1 cell of HfO₂(011) on 2 of CuAlS₂(101), with [100] along [010], in 61.8 Å² and 160 atoms; the film is strained by +4.8% and +4.0% in the plane and −2.7% along its normal", "values": {"valence_offset_eV": -3.44, "conduction_offset_eV": -0.56, "work_of_separation_J_per_m2": 1.9, "shortest_distance_across_A": 1.84, "interface_dipole_eV": -2.19, "alignment": "staggered (type II), with the lower conduction edge in HfO₂ and the higher valence edge in CuAlS₂"}, "standard_errors": {}, "definitions": {"valence_offset_eV": "The film's valence edge less the substrate's.", "conduction_offset_eV": "The film's conduction edge less the substrate's.", "work_of_separation_J_per_m2": "The energy to part the interface into two relaxed slabs, with the film still strained.", "shortest_distance_across_A": "The shortest distance between an atom of the substrate and one of the film.", "interface_dipole_eV": "How far joining raises the film's levels against the substrate's, from where a common vacuum level puts them."}, "search": ["the learned potential PET-MAD, with D3's dispersion, relaxed 64 placings of 2 pairs of endings, and has a work of separation of 2.02 J/m² for this one", "CuAlS₂ ends, before relaxing and in one cell of its face, in S, Al at 0.6 Å, S at 1.1 Å, Al at 1.7 Å", "HfO₂ ends, before relaxing and in one cell of its face, in HfO, HfO₂ at 0.4 Å, O₃ at 0.8 Å, HfO at 1.2 Å"], "other_endings": ["in the same DFT with CuAlS₂ ending in Cu, S at 0.6 Å, Cu at 1.2 Å, S at 1.8 Å, which ranks 0.88 J/m² behind: valence offset −2.64 eV, conduction offset +0.23 eV, dipole −1.13 eV and work of separation 1.02 J/m², with a bare ionisation energy of 6.24 eV for CuAlS₂ and O–Cu nearest across (its joined cell's furthest atom, of O, moved 0.97 Å)"], "bonding": "shortest distance across 1.84 Å (O–Al, the film's atom first); contacts within 1.17 times their covalent radii and 0.7 Å of both atoms' shortest: O–Al 9.7 per nm² at 1.84–1.96 Å, Hf–S 9.7 per nm² at 2.55–2.71 Å", "structure": {"cell_A": [[5.277, 0.0, 0.0], [0.0, 11.704, 0.0], [0.0, 0.0, 50.4]], "symbols": "Cu S Cu S Al S Al S Cu S Cu S Al S Al S Cu S Cu S Al S Al S Cu S Cu S Al S Al S Cu S Cu S Al S Al S Cu S Cu S Al S Al S Cu S Cu S Al S Al S Cu S Cu S Al S Al S Hf O Hf O O O O O O Hf O Hf Hf O Hf O O O O O O Hf O Hf Hf O Hf O O O O O O Hf O Hf Hf O Hf O O O O O O Hf O Hf Hf O Hf O O O O O O Hf O Hf Hf O Hf O O O O O O Hf O Hf Hf O Hf O O O O O O Hf O Hf Hf O Hf O O O O O O Hf O Hf", "substrate_atoms": 64, "positions_from_the_learned_potential_A": [[5.18, 2.68, 7.91], [3.62, 3.98, 7.3], [4.95, 5.25, 8.53], [1.43, 1.53, 8.83], [2.72, 3.39, 9.24], [1.39, 5.11, 9.95], [5.27, 1.06, 10.53], [3.95, 2.8, 11.09], [5.28, 4.57, 11.7], [1.28, 0.47, 12.29], [2.64, 2.23, 12.88], [1.32, 4.01, 13.5], [2.64, 5.75, 14.06], [3.99, 1.66, 14.64], [5.28, 3.42, 15.23], [3.96, 5.17, 15.79], [2.64, 1.09, 16.41], [1.28, 2.85, 17.0], [2.64, 4.61, 17.59], [3.96, 0.54, 18.21], [5.28, 2.28, 18.77], [3.99, 4.04, 19.36], [5.27, 5.82, 19.93], [1.34, 1.72, 20.49], [2.72, 3.43, 21.25], [1.33, 5.24, 21.62], [0.05, 1.14, 22.3], [3.99, 2.81, 23.05], [5.18, 4.67, 23.29], [1.55, 0.72, 24.0], [3.12, 2.47, 25.3], [1.48, 4.14, 24.74], [2.54, 8.54, 7.91], [0.99, 9.83, 7.3], [2.31, 11.11, 8.53], [4.07, 7.38, 8.83], [0.09, 9.24, 9.24], [4.03, 10.96, 9.95], [2.63, 6.91, 10.53], [1.31, 8.65, 11.09], [2.64, 10.42, 11.7], [3.92, 6.33, 12.29], [5.28, 8.09, 12.88], [3.96, 9.86, 13.5], [5.28, 11.61, 14.06], [1.35, 7.52, 14.64], [2.64, 9.28, 15.23], [1.32, 11.02, 15.79], [5.28, 6.94, 16.41], [3.92, 8.71, 17.0], [5.28, 10.47, 17.59], [1.32, 6.39, 18.21], [2.64, 8.13, 18.77], [1.35, 9.89, 19.36], [2.64, 11.66, 19.94], [3.97, 7.57, 20.5], [0.08, 9.28, 21.23], [3.98, 11.09, 21.62], [2.65, 6.99, 22.32], [1.35, 8.71, 23.04], [2.59, 10.56, 23.33], [4.14, 6.51, 24.0], [0.44, 8.51, 25.25], [4.15, 10.26, 24.86], [2.44, 0.55, 42.37], [1.19, 1.92, 43.1], [0.15, 6.39, 42.48], [4.34, 7.96, 43.01], [4.25, 4.63, 42.44], [1.46, 4.69, 42.29], [4.04, 10.8, 42.17], [1.52, 10.43, 42.32], [1.94, 7.14, 41.95], [3.0, 8.96, 41.87], [3.8, 1.82, 41.56], [0.27, 3.1, 41.77], [2.88, 5.12, 40.91], [4.65, 6.47, 40.7], [0.21, 10.76, 40.63], [1.36, 0.88, 40.7], [1.58, 9.11, 40.15], [4.22, 9.08, 40.15], [1.61, 3.49, 40.09], [4.23, 3.68, 39.89], [3.72, 11.58, 39.6], [3.03, 1.87, 39.58], [2.16, 6.3, 39.32], [0.37, 7.54, 39.24], [2.9, 9.88, 38.58], [1.06, 10.99, 38.58], [0.36, 3.84, 38.26], [4.95, 5.78, 38.18], [4.32, 2.0, 37.97], [1.66, 2.0, 37.85], [4.3, 8.23, 37.78], [1.68, 8.22, 37.66], [2.32, 4.44, 37.4], [3.01, 6.41, 37.37], [3.71, 10.96, 37.06], [0.33, 0.42, 37.04], [3.01, 2.69, 36.33], [4.91, 3.85, 36.32], [0.33, 8.41, 36.0], [1.02, 10.38, 35.97], [1.66, 6.6, 35.72], [4.31, 6.59, 35.6], [1.67, 1.12, 35.53], [4.29, 1.11, 35.41], [3.66, 9.03, 35.16], [2.96, 11.0, 35.13], [2.27, 3.86, 34.81], [0.37, 5.02, 34.8], [2.97, 7.29, 34.09], [1.07, 8.45, 34.07], [0.37, 1.3, 33.76], [4.96, 3.27, 33.72], [4.32, 11.19, 33.47], [1.66, 11.19, 33.36], [4.3, 5.71, 33.28], [1.68, 5.71, 33.17], [2.32, 1.92, 32.91], [3.01, 3.89, 32.88], [3.71, 8.45, 32.57], [0.33, 9.61, 32.55], [3.01, 0.18, 31.84], [4.91, 1.34, 31.82], [0.33, 5.89, 31.51], [1.02, 7.87, 31.48], [1.66, 4.08, 31.23], [4.31, 4.08, 31.11], [1.67, 10.31, 31.04], [4.27, 10.31, 30.91], [3.68, 6.52, 30.64], [2.95, 8.47, 30.64], [2.25, 1.26, 30.26], [0.37, 2.5, 30.32], [2.96, 4.8, 29.61], [1.15, 6.01, 29.63], [0.29, 10.43, 29.28], [4.88, 0.81, 29.25], [4.31, 8.64, 29.0], [1.65, 8.76, 28.73], [4.33, 3.23, 28.74], [1.72, 3.17, 28.74], [1.88, 11.38, 28.01], [3.04, 1.44, 28.39], [3.79, 5.91, 28.04], [0.36, 7.1, 28.05], [3.02, 9.34, 27.14], [4.52, 10.71, 27.55], [0.38, 3.44, 27.04], [1.14, 5.31, 27.22], [1.82, 1.88, 26.61], [4.39, 1.58, 26.41], [1.71, 7.55, 26.33], [4.43, 7.9, 26.49], [3.87, 3.99, 26.1], [2.93, 5.86, 26.18], [1.4, 9.91, 25.97], [0.59, 0.07, 26.3]], "relaxed_positions_A": [[5.18, 2.68, 7.91], [3.62, 3.98, 7.3], [4.95, 5.25, 8.53], [1.43, 1.53, 8.83], [2.72, 3.39, 9.24], [1.39, 5.11, 9.95], [5.27, 1.06, 10.53], [3.95, 2.8, 11.09], [5.28, 4.57, 11.7], [1.28, 0.47, 12.29], [2.64, 2.23, 12.88], [1.32, 4.01, 13.5], [2.64, 5.75, 14.06], [3.99, 1.66, 14.64], [5.28, 3.42, 15.23], [3.96, 5.17, 15.79], [2.64, 1.09, 16.41], [1.28, 2.85, 17.0], [2.64, 4.61, 17.59], [3.96, 0.54, 18.21], [5.28, 2.28, 18.77], [3.99, 4.04, 19.36], [5.27, 5.82, 19.92], [1.34, 1.71, 20.5], [2.72, 3.44, 21.21], [1.31, 5.24, 21.63], [0.04, 1.15, 22.31], [3.95, 2.8, 23.07], [5.15, 4.66, 23.25], [1.52, 0.7, 24.04], [3.07, 2.45, 25.29], [1.42, 4.11, 24.77], [2.54, 8.54, 7.91], [0.99, 9.83, 7.3], [2.31, 11.11, 8.53], [4.07, 7.38, 8.83], [0.09, 9.24, 9.24], [4.03, 10.96, 9.95], [2.63, 6.91, 10.53], [1.31, 8.65, 11.09], [2.64, 10.42, 11.7], [3.92, 6.33, 12.29], [5.28, 8.09, 12.88], [3.96, 9.86, 13.5], [5.28, 11.61, 14.06], [1.35, 7.52, 14.64], [2.64, 9.28, 15.23], [1.32, 11.02, 15.79], [5.28, 6.94, 16.41], [3.92, 8.71, 17.0], [5.28, 10.47, 17.59], [1.32, 6.39, 18.21], [2.64, 8.13, 18.77], [1.35, 9.89, 19.36], [2.64, 11.66, 19.92], [3.96, 7.56, 20.52], [0.08, 9.28, 21.2], [3.97, 11.09, 21.63], [2.65, 7.0, 22.33], [1.32, 8.71, 23.08], [2.57, 10.56, 23.3], [4.12, 6.49, 24.04], [0.43, 8.52, 25.26], [4.09, 10.26, 24.9], [2.41, 0.56, 42.39], [1.16, 1.93, 43.12], [0.13, 6.4, 42.5], [4.32, 7.97, 43.03], [4.22, 4.64, 42.46], [1.44, 4.7, 42.31], [4.02, 10.81, 42.19], [1.49, 10.44, 42.34], [1.91, 7.15, 41.97], [2.98, 8.97, 41.89], [3.77, 1.83, 41.58], [0.24, 3.11, 41.79], [2.85, 5.14, 40.93], [4.62, 6.48, 40.72], [0.18, 10.77, 40.65], [1.33, 0.89, 40.73], [1.55, 9.13, 40.18], [4.2, 9.09, 40.17], [1.58, 3.5, 40.11], [4.21, 3.69, 39.91], [3.69, 11.59, 39.62], [3.0, 1.88, 39.6], [2.13, 6.31, 39.34], [0.35, 7.55, 39.26], [2.87, 9.89, 38.6], [1.03, 11.01, 38.6], [0.34, 3.85, 38.28], [4.92, 5.8, 38.2], [4.29, 2.01, 37.99], [1.63, 2.01, 37.87], [4.27, 8.24, 37.8], [1.66, 8.24, 37.68], [2.29, 4.45, 37.43], [2.99, 6.42, 37.4], [3.68, 10.98, 37.08], [0.3, 0.43, 37.06], [2.98, 2.7, 36.35], [4.88, 3.87, 36.34], [0.3, 8.42, 36.02], [0.99, 10.39, 35.99], [1.63, 6.61, 35.74], [4.29, 6.6, 35.62], [1.64, 1.13, 35.55], [4.26, 1.13, 35.43], [3.63, 9.05, 35.18], [2.93, 11.01, 35.15], [2.24, 3.87, 34.83], [0.34, 5.03, 34.82], [2.94, 7.3, 34.11], [1.04, 8.46, 34.09], [0.34, 1.31, 33.78], [4.93, 3.28, 33.74], [4.29, 11.2, 33.49], [1.63, 11.2, 33.38], [4.27, 5.73, 33.3], [1.66, 5.72, 33.19], [2.29, 1.93, 32.93], [2.99, 3.91, 32.9], [3.68, 8.46, 32.59], [0.3, 9.62, 32.57], [2.98, 0.19, 31.86], [4.88, 1.35, 31.84], [0.3, 5.9, 31.53], [0.99, 7.88, 31.5], [1.63, 4.09, 31.25], [4.29, 4.09, 31.13], [1.64, 10.32, 31.06], [4.24, 10.33, 30.93], [3.64, 6.52, 30.68], [2.93, 8.48, 30.64], [2.25, 1.27, 30.3], [0.34, 2.52, 30.32], [2.93, 4.81, 29.61], [1.11, 6.01, 29.66], [0.27, 10.44, 29.29], [4.88, 0.84, 29.27], [4.3, 8.63, 29.04], [1.63, 8.75, 28.77], [4.29, 3.24, 28.77], [1.68, 3.17, 28.76], [1.84, 11.38, 28.06], [3.02, 1.44, 28.39], [3.74, 5.92, 28.05], [0.34, 7.11, 28.06], [2.99, 9.34, 27.14], [4.47, 10.73, 27.6], [0.33, 3.44, 27.04], [1.07, 5.31, 27.25], [1.78, 1.88, 26.64], [4.34, 1.57, 26.44], [1.71, 7.55, 26.36], [4.44, 7.92, 26.52], [3.8, 3.97, 26.17], [2.89, 5.83, 26.17], [1.34, 9.91, 26.05], [0.56, 0.07, 26.32]], "largest_force_eV_per_A": 0.047}, "notes_on_the_results": {"warnings": ["In the slab of HfO₂, the elements' potentials have shifted from the bulk's by amounts that differ by 0.41 eV, and their mean places its edges."]}, "run_times": ["structure search with the learned potential PET-MAD and D3 (160 atoms): 400 s on 16 vCPUs (AMD EPYC).", "r²SCAN+rVV10 potentials and edges of a bulk crystal in our DFT code, 2 runs (8 to 24 atoms): 6 to 12 s each on 16 vCPUs (AMD EPYC, Intel Xeon).", "HSE06 band edges of a bulk crystal in our DFT code (8 atoms): 15 s on 16 vCPUs (AMD EPYC).", "HSE06 band edges of a bulk crystal in our DFT code (24 atoms): 25 s on 60 vCPUs (AMD EPYC).", "r²SCAN+rVV10 relaxation of a slab in our DFT code, 5 runs (64 to 160 atoms): 73 to 2,108 s each on 16 vCPUs (AMD EPYC, Intel Xeon).", "r²SCAN+rVV10 single point of a slab in our DFT code, 5 runs (64 to 160 atoms): 23 to 255 s each on 16 vCPUs (AMD EPYC, Intel Xeon)."]}